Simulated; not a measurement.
{"reaction": "Cu(hfac)(cod) + H → Cu(cyclo[CH2CH2CHCHCH2CHCHCH])(hfac) + H2", "what": "Abstraction in the gas: H takes H from C.", "abbreviations": {"cod": "1,5-cyclooctadiene, C8H12", "hfac": "hexafluoroacetylacetonate, C5HO2F6"}, "about": "One reaction of two uncharged molecules in the gas. The first is a precursor for atomic layer or chemical vapour deposition, a fragment of one or the product of its earlier exchanges, and the other a co-reactant, etchant, by-product or radical that it may meet. Such reactions run where doses overlap, and are only analogues of those on a surface. The reaction was listed by rule, so the same pair may react faster in another way, and its molecules may never have been made. Each is taken as a monomer, though some, such as BH3 and many of Al's, dimerise. Formulas show which atoms are joined, and no multiple bonds.", "method": {"program": "PySCF 2.15.1, in Gaussian basis sets with density fitting. Elements beyond Kr have scalar-relativistic core potentials, and lighter ones no relativity.", "search": "The learned potential OrbMol-v2 searched each molecule's shapes, conformers and spins. It sought the path from random guesses with the bonds half made, and by drawing the free molecules together, and followed each saddle down on both sides. Isomers of one complex are taken to interconvert freely.", "structures": "The lowest few forms of each molecule and the lowest path's saddles were relaxed in ωB97X-D3(BJ), in def2-TZVP with def2-SVP on C and H. So were that path's intermediates, and the reactants' complex and the deepest one where the potential binds them by over 34 kJ/mol, in one whole spin. That functional also gave the harmonic vibrations (by finite differences), the dipoles, the Mayer bond orders and the Hirshfeld charges, whose free atoms are spherical, spin-restricted Hartree–Fock ones.", "energies": "Single points on those structures in def2-TZVPD, with no counterpoise correction. ωB97M-V is the main method, and each molecule has the spin that is lowest in it. Open shells are unrestricted, and so is a singlet saddle, pair's complex or molecule with a partly filled d shell, where ωB97X-D3(BJ) finds that lower. Those states were tested for stability only in that functional, from which the others start. The d⁰ molecules of Cr, Ru and Os were tested too, unless a doubt says otherwise, but are taken as open shells only where all four functionals prefer that by 8 kJ/mol or more, since exact exchange favours it. Other singlet molecules are restricted and untested. r²SCAN has no exact exchange, and usually puts barriers too low. Spin–orbit coupling is left out, but for the levels of free O, OH and halogen atoms, which are from separate first-order PBE0 runs in our DFT code.", "thermal_terms": "Ideal gases at 1 bar, of rigid rotors with unscaled harmonic vibrations, each in one conformer. The entropy of modes under about 100 cm⁻¹ is damped by Grimme's formula. All the methods share these terms.", "rates": "Transition-state theory from the free reactants over each saddle, with Eckart's tunnelling. That is in series with their meeting, as hard spheres 5 Å across, and with the products' parting, by detailed balance with such a meeting (or for a single product, with its falling apart at kT/h). They're forward rates, in the limit of high pressure, with any complex in a steady state. An error of 10 kJ/mol changes one eightfold at 300 °C. The shared entropies' error can be tenfold too, and isn't in the spread."}, "known_errors": ["Against measurements on small molecules, ωB97M-V missed three of our five marks. Its reaction enthalpies are off by 7 kJ/mol on average (8%) in 27 cases with no transition metal, which passed, and by 20 (24%) in 14 with one, which missed. Its 16 rates of abstraction are off threefold on average, which passed. Its 12 other rates are off twentyfold, and their changes between like cases by 106%, which missed. The worst are its only two of transition metals: Ti(NMe2)4 with NH3 is ten million times too slow, for no known reason, and Fe(CO)4 with H2, which changes spin, 20,000 times too fast. Its 20 activation energies are off by 7 kJ/mol (42%), which missed. In that order CCSD(T), which lacks that Ti case, is off by 6%, 16%, elevenfold, eightfold and 21%. Four more cases have no calculated rate. Nearly all the rates are of silanes and germanes, and none is of Mo, W, Ru, Rh or Ir, nor of an exchange between centres, a silylation, an addition to an oxo or a transfer of O.", "In 47 random cases with a rate, most of them small, a separate search from other random starts gave one over ten times higher in 1 (2%), by 300,000 times, and over ten times lower in 2.", "DFT refines only the potential's lowest saddle for a stage, unless that fails. "], "molecules": {"Cu(hfac)(cod)": {"spin": "singlet", "reacting_bonds": ["C–H 1.10 Å, order 0.95"], "charges_e": ["Cu +0.42", "C -0.07"], "dipole_D": 5.46, "symmetry_number": 1}, "H": {"spin": "doublet", "dipole_D": 0.0, "symmetry_number": 1}, "Cu(cyclo[CH2CH2CHCHCH2CHCHCH])(hfac)": {"spin": "doublet", "charges_e": ["Cu +0.44"], "dipole_D": 5.14, "symmetry_number": 1}, "H2": {"spin": "singlet", "reacting_bonds": ["H–H 0.76 Å, order 1.00"], "dipole_D": 0.0, "symmetry_number": 2}}, "reaction_enthalpy_at_298_K_kJ_mol": {"ωB97M-V": -69.5, "PW6B95-D3(BJ)": -81.4, "PBE0-D3(BJ)": -70.8, "r²SCAN-D4": -91.1, "range": "21.6 kJ/mol, 28% of their mean size", "signs": "agree"}, "of_which_zero_point_kJ_mol": -9.9, "reaction_entropy_at_298_K_J_mol_K": 24.9, "ωB97M-V_reaction_free_energy_at_1_bar_kJ_mol": {"100 °C": -78.8, "200 °C": -81.4, "300 °C": -84.2, "400 °C": -87.0}, "paths": [{"whole_spin": "doublet", "tries": 208, "path": "The lowest found. A lower one may exist.", "stages": [{"saddle_between": "the reactants' complex and the products' complex, by descents on the potential, whose saddle is like this one", "imaginary_mode_cm-1": "1434i", "enthalpy_over_the_free_reactants_at_298_K_kJ_mol": {"ωB97M-V": 18.7, "PW6B95-D3(BJ)": 7.1, "PBE0-D3(BJ)": 2.4, "r²SCAN-D4": -16.7, "range": "35.4 kJ/mol, 315% of their mean size", "signs": "differ"}, "of_which_zero_point_kJ_mol": -6.9, "entropy_at_298_K_J_mol_K": -94.6, "parting": ["C–H 1.27 Å, order 0.58"], "forming": ["H–H 1.03 Å, order 0.40"], "charge_on_the_first_reactants_atoms_e": 0.02, "spin_on_them": 0.49, "structure_Å": "Cu 0.00 0.00 0.00; C 1.29 -0.61 2.09; H 1.52 0.40 2.46; C 2.11 -1.12 1.15; H 2.92 -0.48 0.80; C 2.03 -2.49 0.53; H 1.68 -3.22 1.27; H 3.04 -2.81 0.24; C 1.14 -2.54 -0.72; H 1.68 -2.22 -1.63; H 0.97 -3.78 -0.95; C -0.21 -1.92 -0.68; H -0.67 -1.76 -1.66; C -1.02 -1.75 0.43; H -2.06 -1.45 0.23; C -0.73 -2.23 1.84; H -0.23 -3.21 1.79; H -1.69 -2.42 2.34; C 0.07 -1.25 2.72; H 0.36 -1.75 3.66; H -0.60 -0.43 3.02; O -0.74 1.56 1.01; C -0.35 2.73 0.79; C 0.57 3.20 -0.16; H 0.78 4.26 -0.20; C 1.21 2.35 -1.09; O 1.11 1.11 -1.22; C 2.19 2.99 -2.10; F 2.28 4.33 -1.98; F 1.81 2.72 -3.35; F 3.42 2.49 -1.92; C -1.00 3.76 1.75; F -0.60 5.02 1.52; F -2.33 3.73 1.64; F -0.68 3.46 3.02; H 0.89 -4.80 -1.04"}]}], "rates": {"°C": [100, 200, 300, 400], "log10_rate_constant_cm3_per_molecule_and_s": {"ωB97M-V": [-13.4, -12.9, -12.5, -12.2], "PW6B95-D3(BJ)": [-11.9, -11.7, -11.5, -11.3], "PBE0-D3(BJ)": [-11.4, -11.2, -11.1, -11.0], "r²SCAN-D4": [-9.2, -9.4, -9.6, -9.7], "range": [4.2, 3.5, 2.9, 2.5]}, "ωB97M-V_log10_chance_per_collision": [-4.8, -4.3, -3.9, -3.7], "ωB97M-V_limited_at_300_°C_by": "a saddle", "ωB97M-V_tunnelling_factor_at_the_highest_saddle": [3.6, 2.2, 1.7, 1.5]}, "run_times": ["search over shapes, conformers and spins, with the learned potential OrbMol-v2, 2 runs (34 to 35 atoms): 146 to 229 s each on 16 vCPUs (AMD EPYC).", "ωB97X-D3(BJ) relaxations and vibrations, and single points in four functionals, in PySCF, 2 runs (34 to 35 atoms): 11,133 to 33,478 s each on 32 vCPUs (AMD EPYC, Intel Xeon).", "ωB97X-D3(BJ) relaxations and vibrations, and single points in four functionals, in PySCF, 2 runs (1 to 2 atoms): 3 to 8 s each on 4 vCPUs (AMD EPYC).", "search over shapes, conformers and spins, with the learned potential OrbMol-v2 (2 atoms): 12 s on 4 vCPUs (Intel Xeon).", "search for a reaction's path, with the learned potential OrbMol-v2, 2 runs (36 atoms): 1,637 to 2,366 s each on 16 vCPUs (AMD EPYC).", "ωB97X-D3(BJ) saddle search and vibrations, and single points in four functionals, in PySCF (36 atoms): 24,161 s on 32 vCPUs (Intel Xeon)."]}